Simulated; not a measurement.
{"series": "Wet etching by H₂O₂ with NH₃, as an oxidant, with 3 further water molecules: Si–H, with H or F on the centre", "what_changes": "the number of F groups on the centre", "about": "These values are gathered from the members' own records, and the series may have further members that aren't given here. A pair of members is compared in the methods that have both. The methods disagree on it if two put it in opposite orders, each by more than any stated margin, and it's otherwise too close to tell if one is within that margin. Signs are counted likewise. A percentage is null where the mean size is within the margin. Agreement between methods doesn't show that they're right.", "quantities": [{"quantity": "the free-energy barrier at 25 °C, in kJ/mol, as the largest rise from the separate reactants, their complex or an intermediate", "methods_and_checks": ["Each cluster is a free molecule, whose name gives the bond that breaks after a dash, or as atoms 1 and 2 of its SMILES, and one step's rate isn't a film's etch rate. The functionals' values are def2-TZVPD single points by PySCF 2.15.1, in SMD water unless another continuum is named, on B3LYP-D4's structures, which a learned potential proposed, and with B3LYP-D4's vibrations. Any CCSD(T) is Psi4 1.11's DLPNO, with MP2's correction to the basis limit and ωB97M-V's solvation. The separate reactants are the cluster alone, and the etchant with its waters, each at 1 mol/L but for water, which is pure. Every method's barrier is along the path whose top is the lowest found by ωB97M-V, though it may start from a minimum beside that path, and every method's highest free energy is on that same path, which needn't be the lowest by the other methods. These calculations missed their check against measurements. ωB97M-V's barriers are 13 kJ/mol (17%) off on average for molecules in water, and order 49 of 53 clearly different pairs rightly, but its differences are about as far off as the measured ones are large. Against films' etch rates it's 27 kJ/mol (30%) off for Si, Ge and their compounds, and 44 (54%) too low for metals' oxides. It orders only 24 of 35 clear pairs of films rightly, and wrongly makes nitride faster than silica in dilute HF, and Ge slower than Si in H₂O₂.", "In our oxidations by peroxides, ωB97M-V is on average 14 kJ/mol (about 12% of the barrier) above CCSD(T) at 100 highest saddles whose O–O is over 1.7 Å, by up to 49, but on average level with it at 292 shorter ones. So a barrier with a long O–O is probably too high, and its choice between two mechanisms with unlike O–O lengths is unreliable.", "The products' complex is the lowest oxidised form that was found, which may lie further steps beyond the last saddle.", "The etchant's parts start together, and the cost of bringing them together from a dilute bath is left out."], "members": [{"member": "SiH₃–H", "note": "Oxidation in several steps. Its zero leaves out the coming together of NH₃ and H₂O₂ from a dilute bath, whose free energy is +3 kJ/mol by ωB97M-V at 1 mol/L, from three waters round each.", "ωB97M-V": 112.0, "PBE0-D3(BJ)": 96.1, "r²SCAN-D4": 65.0, "LC-ωPBE-D3(BJ)": 130.5, "CCSD(T)": 105.8, "ωB97M-V in C-PCM": 114.5}, {"member": "SiF₃–H", "note": "Oxidation in several steps. Its zero leaves out the coming together of NH₃ and H₂O₂ from a dilute bath, whose free energy is +3 kJ/mol by ωB97M-V at 1 mol/L, from three waters round each.", "ωB97M-V": 87.5, "LC-ωPBE-D3(BJ)": 108.2, "ωB97M-V in C-PCM": 85.6}]}, {"quantity": "the path's highest free energy above the separate reactants at 25 °C, in kJ/mol", "methods_and_checks": ["Each cluster is a free molecule, whose name gives the bond that breaks after a dash, or as atoms 1 and 2 of its SMILES, and one step's rate isn't a film's etch rate. The functionals' values are def2-TZVPD single points by PySCF 2.15.1, in SMD water unless another continuum is named, on B3LYP-D4's structures, which a learned potential proposed, and with B3LYP-D4's vibrations. Any CCSD(T) is Psi4 1.11's DLPNO, with MP2's correction to the basis limit and ωB97M-V's solvation. The separate reactants are the cluster alone, and the etchant with its waters, each at 1 mol/L but for water, which is pure. Every method's barrier is along the path whose top is the lowest found by ωB97M-V, though it may start from a minimum beside that path, and every method's highest free energy is on that same path, which needn't be the lowest by the other methods. These calculations missed their check against measurements. ωB97M-V's barriers are 13 kJ/mol (17%) off on average for molecules in water, and order 49 of 53 clearly different pairs rightly, but its differences are about as far off as the measured ones are large. Against films' etch rates it's 27 kJ/mol (30%) off for Si, Ge and their compounds, and 44 (54%) too low for metals' oxides. It orders only 24 of 35 clear pairs of films rightly, and wrongly makes nitride faster than silica in dilute HF, and Ge slower than Si in H₂O₂.", "In our oxidations by peroxides, ωB97M-V is on average 14 kJ/mol (about 12% of the barrier) above CCSD(T) at 100 highest saddles whose O–O is over 1.7 Å, by up to 49, but on average level with it at 292 shorter ones. So a barrier with a long O–O is probably too high, and its choice between two mechanisms with unlike O–O lengths is unreliable.", "The products' complex is the lowest oxidised form that was found, which may lie further steps beyond the last saddle.", "The etchant's parts start together, and the cost of bringing them together from a dilute bath is left out."], "members": [{"member": "SiH₃–H", "ωB97M-V": 112.0, "PBE0-D3(BJ)": 96.1, "r²SCAN-D4": 65.0, "LC-ωPBE-D3(BJ)": 130.5, "CCSD(T)": 105.8, "ωB97M-V in C-PCM": 114.5}, {"member": "SiF₃–H", "ωB97M-V": 52.6, "LC-ωPBE-D3(BJ)": 72.6, "ωB97M-V in C-PCM": 56.7}]}]}